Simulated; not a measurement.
{"formula": "KCmO2", "space_group": "R-3m", "property": "orbital make-up of the electronic states", "method": {"name": "r²SCAN, with Löwdin's projections of the states", "program": "our DFT code", "known_error": "In our tests on 61 crystals, our DFT code and VASP agreed within 0.05 eV on a centre and 1 point on a share nine times in ten, but another choice of orbitals often changes a share by 10 to 60% of itself, and typically moves a centre by 0.1 eV, or by 0.3 for an early metal's d and 0.7 for a metal's p."}, "notes": ["Our DFT code projects the states on free atoms' orbitals, made orthogonal by Löwdin's method, and our own script averages over energy, so counts and shares are approximate.", "A shell's centre is the mean energy of the middle 80% of its filled states, over all its element's atoms, and its marks are the means around their 10% and 90% points. Its count includes its share of the bonds, so a formally empty shell has one too.", "What a shell has below the lowest energy that is counted, as in the 2s bands of N, O and F, is left out, so its count can be short.", "Energies are from the valence-band top, and states are counted down to −12 eV, or −17 for K 3p. A shell may have gaps between its marks, so its centre is a mean and needn't be a level. Weight in a distant band can pull a mark far out, and the centre too.", "In reality the 5f states of Cm are much changed by spin–orbit coupling and by correlation, which are left out, so their figures are only a rough guide.", "The shares of the highest filled and the lowest empty state are means over any states that are degenerate with them. Those within 0.3 eV can differ, since a flatter band nearby can outweigh that state.", "The d shell of Cm is wide enough to take in part of the neighbours' states, so its weight in the filled states can be too high.", "The remaining notes are on the crystal's structure and ground state.", "Nearly all the compounds of Cm from which the hull is built are copies of like elements' compounds, so a missing competing phase is likelier than usual.", "A non-collinear magnetic order, of which none was calculated, may be lower.", "The gap in r²SCAN is typically 20 to 30% too narrow, by our tests.", "With spin–orbit coupling a gap in r²SCAN is usually too narrow, so it needn't be nearer the real one than the gap without.", "r²SCAN can choose the wrong magnetic order, or give one to a crystal that really has none."], "caution": "Some of these results are doubtful; see the notes after them.", "values": {"filled_shells": {"K 3p": {"electrons_per_atom": 5.9, "centre_eV": -13.54, "lower_mark_eV": -13.8, "upper_mark_eV": -13.4}, "Cm 6d": {"electrons_per_atom": 1.2, "centre_eV": -2.92, "lower_mark_eV": -3.7, "upper_mark_eV": -1.7}, "Cm 5f": {"electrons_per_atom": 7.1, "centre_eV": -1.17, "lower_mark_eV": -2.6, "upper_mark_eV": -0.3}, "O 2p": {"electrons_per_atom": 4.9, "centre_eV": -2.53, "lower_mark_eV": -3.5, "upper_mark_eV": -1.0}}, "shares_within_0.3_eV_of_the_valence_band_top_percent": {"Cm 5f": 60, "O 2p": 36, "Cm 6d": 1, "the rest": 3}, "shares_within_0.3_eV_of_the_conduction_band_bottom_percent": {"Cm 6d": 38, "O 2p": 5, "Cm 5f": 4, "the rest": 53}, "shares_of_the_highest_filled_state_percent": {"Cm 5f": 58, "O 2p": 40, "the rest": 3}, "shares_of_the_lowest_empty_state_percent": {"Cm 6d": 3, "O 2p": 2, "the rest": 95}}, "structure": {"cell": {"a": 3.579, "c": 18.706}, "sites": [["K", "3a", 0, 0, 0], ["Cm", "3b", 0, 0, 0.5], ["O", "6c", 0, 0, 0.2308]], "relaxed_in": "r²SCAN", "starting_structure": "a guess, made by putting other elements into another crystal's structure, with its cell estimated from like compounds, by learned potentials and a fit to DFT's volumes"}, "ground_state": {"method": "r²SCAN", "program": "our DFT code", "energy_above_hull_meV_per_atom": 0, "magnetic_order": "antiferromagnetic"}, "notes_on_the_results": {"notes": ["The highest energy at which K 3p holds most of the states is −13.31 eV, and the next band begins 9.20 eV above that.", "The rest of the states lies in shells that aren't named, such as most elements' outer s, or in no orbital, as between the atoms. At the conduction-band bottom it is so large that the named shells are a poor description. Most metals' empty p shells aren't projected on, so their neighbours' counts and shares take in part of that weight."]}, "run_times": {"this_property": ["Our DFT code, r²SCAN single point with density of states (16 atoms, 80 k-points, 810-point k-mesh for the density of states, spin-polarised): 58 s on 16 vCPUs (Intel Xeon)."]}}